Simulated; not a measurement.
{"material": "Cmcm ZrSi₂(010) on Fd-3m La₂Hf₂O₇(110)", "family": "metals on semiconductors and insulators", "design": {"substrate": "La2Hf2O7", "film": "ZrSi2", "fit": 1}, "method": "One abrupt interface between two stoichiometric slabs in vacuum, at 0 K, with the film strained to the substrate. Indices are on the axes of each space group's standard setting. Each crystal was relaxed beforehand in r²SCAN+rVV10 in VASP. The learned potential PET-MAD ranked its faces and endings, and with D3 chose the arrangement, and but for magnetic metals and some other magnets set the film's thinning and inner displacements and each slab's far face, which DFT holds as they are. r²SCAN+rVV10 in our DFT code (PAW, 480 eV, dipole correction) relaxed up to 6 Å on each side of the interface, and the same atoms of each slab alone, for up to three pairs of endings. The values are those of the pair with the highest work of separation less the cost of its two cuts, which is the potential's less what the bare slabs gain in DFT. Band edges are those of the unstrained bulk crystals in HSE06, plus any spin–orbit shift from r²SCAN in VASP, lined up by the atoms' potentials in each slab's middle, and followed to the interface along any field there.", "check_against_measurements": {"summary": "The barriers were compared with published measurements on 249 pairs, whatever face was measured and with a pair's two barriers related by its measured gap, and were 0.45 eV off for electrons and 0.53 for holes (root mean square), with the largest misses on wide gaps. Their differences between two substrates under one metal beat predicting none, though for electrons only narrowly without the gaps of over 5 eV, but those between two metals on one substrate didn't: they were 0.44 eV off against 0.38, though 70% of those measured at 0.2 eV or more had the right sign. The works were compared with those of 62 pairs, mostly from liquid drops on ceramics or glass and then raised by 28% (the median by which the solid metals' calculated surface energies exceed their liquids' measured surface tensions), and were 0.76 J/m² too high on average, most of all on nitrides, SiC and diamond, and their differences were worse than predicting none (1.04 against 0.54 J/m²). The dipole is unchecked. Where two metals' barriers were calculated to differ by 0.65 eV or more, the measured difference was typically a third of that, so a ranking of metals is the calculation's, and may not hold in real contacts. The 25 electron barriers that were calculated at 0.6 eV or less, with 1.5 eV or more for holes, were 0.5 eV too low on average. About a fifth of the library was added after this comparison: most of its magnets, ordered alloys and semimetals, every crystal of over 24 atoms, and those with Pr, Nd or a noble gas. Eleven electron barriers with those metals, seven of them Cr's, were then 0.77 eV off, or 0.43 without Cr on BN, which was 2.2 eV too low. Three more were stopped unfinished.", "properties": {"electron barrier": {"bar": "missed, with an error in a change of substrate of 0.63 eV, against a bar of 0.40 and 1.31 for predicting no change", "least_change_taken_as_resolved": "0.65 eV"}, "hole barrier": {"bar": "missed, with an error in a change of substrate of 0.80 eV, against a bar of 0.40 and 1.71 for predicting no change", "least_change_taken_as_resolved": "0.8 eV"}}, "failed": {"a barrier's change between two metals on one substrate": "an error of 0.44 eV, against a bar of 0.40 and 0.38 for predicting no change", "work of separation": "an error in a change of 1.04 J/m², against a bar of 0.45 and 0.54 for predicting no change"}}, "known_limit": "Against measurements of liquid metals on crystals with a gap, this method's works of separation did worse than predicting no change. They are those of ideal, clean faces, and can be many times the measured ones, above all on diamond, SiC and nitrides. Our DFT code often warns that a k-mesh, which is shifted off Γ, lacks the crystal's symmetry. For 107 bulk crystals with that warning, the HSE06 gaps were within 0.1 eV of VASP's. Its effect on the slabs is untested.", "warnings": ["Nothing tests how far the two crystals would react in time, or whether this interface could be grown. Other faces, endings or oxygen contents can give very different values."], "caution": "Some of these results are doubtful; see the notes after them.", "substrate": {"formula": "La2Hf2O7", "space_group": "Fd-3m", "lattice_lengths_A": [10.736, 10.736, 10.736], "face": "(110)", "cells_in_the_ending": 1, "outer_planes_before_relaxing": "O₂, LaHf at 0.3 Å, O₂ at 0.7 Å, La₂Hf₂O₆ at 2.2 Å (the cut goes through a plane of O₄, and leaves it partly filled, with O₂)", "on_the_relaxed_bare_face": "each element's outermost atom lies at a depth of 0.0 Å for O, 0.2 Å for La and 0.3 Å for Hf", "hse06_gap_eV": 5.9, "r2scan_rvv10_gap_without_spin_orbit_coupling_eV": 4.76, "spin_orbit_coupling_included": true, "bare_ionisation_energy_eV": 6.66, "bare_electron_affinity_eV": 0.76}, "film": {"formula": "ZrSi2", "space_group": "Cmcm", "lattice_lengths_A": [3.682, 14.811, 3.664], "face": "(010)", "cells_in_the_ending": 1, "outer_planes_before_relaxing": "Zr, Si at 0.8 Å, Si at 2.3 Å", "on_the_relaxed_bare_face": "each element's outermost atom lies at a depth of 0.0 Å for Zr and 0.3 Å for Si", "note": "The lattice lengths are the unstrained crystal's, and the bare levels the strained film's.", "bare_work_function_eV": 3.45}, "fit": "6 cells of ZrSi₂(010) on 1 of La₂Hf₂O₇(110), with [100] along [1-10], in 81.5 Å² and 182 atoms; the film is strained by +3.1% and −2.3% in the plane and −0.2% along its normal", "values": {"electron_barrier_eV": 2.1, "hole_barrier_eV": 3.81, "work_of_separation_J_per_m2": 1.78, "shortest_distance_across_A": 2.02, "interface_dipole_eV": 0.6}, "standard_errors": {}, "definitions": {"electron_barrier_eV": "The substrate's conduction edge less the Fermi level.", "hole_barrier_eV": "The Fermi level less the substrate's valence edge.", "work_of_separation_J_per_m2": "The energy to part the interface into two relaxed slabs, with the film still strained.", "shortest_distance_across_A": "The shortest distance between an atom of the substrate and one of the film.", "interface_dipole_eV": "How far joining raises the film's levels against the substrate's, from where a common vacuum level puts them."}, "search": ["the learned potential PET-MAD, with D3's dispersion, relaxed 30 placings of 3 pairs of endings, and has a work of separation of 1.62 J/m² for this one", "La₂Hf₂O₇ ends, before relaxing and in one cell of its face, in O₂, LaHf at 0.3 Å, O₂ at 0.7 Å, La₂Hf₂O₆ at 2.2 Å (the cut goes through a plane of O₄, and leaves it partly filled, with O₂)", "ZrSi₂ ends, before relaxing and in one cell of its face, in Zr, Si at 0.8 Å, Si at 2.3 Å"], "other_endings": ["in the same DFT with ZrSi₂ ending in Si, Zr at 0.8 Å, Si₂ at 2.9 Å, which ranks 0.77 J/m² behind: electron barrier 2.15 eV, hole barrier 3.76 eV, dipole +1.33 eV and work of separation 0.88 J/m², with a bare work function of 4.24 eV for ZrSi₂ and Si–O nearest across (its joined cell's furthest atom, of Si, moved 1.03 Å)", "in the same DFT with ZrSi₂ ending in Si₂, Zr at 2.1 Å, Si at 2.9 Å, which ranks 0.83 J/m² behind: electron barrier 2.08 eV, hole barrier 3.82 eV, dipole +2.33 eV and work of separation 0.92 J/m², with a bare work function of 5.17 eV for ZrSi₂ and Si–O nearest across (its joined cell's furthest atom, of Si, moved 0.97 Å; less sure, for a rearranged bare slab)"], "bonding": "shortest distance across 2.02 Å (Zr–O, the film's atom first); contacts within 1.17 times their covalent radii and 0.7 Å of both atoms' shortest: Zr–O 4.9 per nm² at 2.02–2.29 Å, Si–Hf 1.2 per nm² at 2.76 Å, Si–La 2.5 per nm² at 3.02–3.72 Å", "structure": {"cell_A": [[7.592, 0.0, 0.0], [0.0, 10.736, 0.0], [0.0, 0.0, 48.0]], "symbols": "O O La Hf O O La La Hf Hf O O O O O O O O O O La La Hf Hf O O O O La La Hf Hf O O O O O O O O O O La La Hf Hf O O O O La La Hf Hf O O O O O O O O O O La La Hf Hf O O O O La La Hf Hf O O O O O O O O O O La La Hf Hf O O O O La La Hf Hf O O O O O O O O La Hf O O Si Si Zr Si Si Zr Si Si Zr Si Si Zr Si Si Zr Si Si Zr Si Si Zr Si Si Zr Si Si Zr Si Si Zr Si Si Zr Si Si Zr Si Si Zr Si Si Zr Si Si Zr Si Si Zr Si Si Zr Si Si Zr Si Si Zr Si Si Zr Si Si Zr Si Si Zr Si Si Zr Si Si Zr", "substrate_atoms": 110, "positions_from_the_learned_potential_A": [[5.9, 8.11, 7.09], [1.69, 8.11, 7.09], [3.79, 9.57, 7.3], [7.59, 9.23, 7.43], [1.48, 0.01, 7.65], [6.12, 0.01, 7.65], [1.92, 6.7, 9.06], [5.67, 6.7, 9.06], [1.8, 1.2, 9.25], [5.79, 1.2, 9.25], [3.79, 8.3, 9.12], [0.0, 5.51, 9.2], [0.0, 2.12, 9.18], [3.8, 0.72, 8.93], [0.0, 8.55, 9.25], [3.8, 5.18, 9.17], [1.58, 10.7, 10.75], [2.26, 2.7, 10.62], [5.34, 2.7, 10.61], [6.01, 10.7, 10.76], [7.59, 4.04, 10.92], [3.8, 9.26, 11.16], [7.59, 9.32, 11.14], [3.79, 4.1, 10.94], [6.01, 8.07, 11.43], [5.35, 5.36, 11.44], [2.24, 5.36, 11.44], [1.58, 8.07, 11.43], [5.69, 1.34, 12.96], [1.9, 1.34, 12.96], [5.69, 6.71, 12.96], [1.9, 6.71, 12.96], [7.59, 2.68, 12.96], [3.8, 10.74, 12.96], [3.8, 7.57, 12.96], [0.0, 5.85, 12.96], [3.8, 3.16, 12.96], [0.0, 10.26, 12.96], [5.35, 5.37, 14.52], [6.03, 8.05, 14.52], [1.56, 8.05, 14.52], [2.24, 5.37, 14.52], [3.8, 9.39, 14.86], [0.0, 4.03, 14.86], [3.8, 4.03, 14.86], [0.0, 9.39, 14.86], [2.24, 2.68, 15.2], [1.56, 10.74, 15.2], [6.03, 10.74, 15.2], [5.35, 2.68, 15.2], [1.9, 6.71, 16.76], [5.69, 6.71, 16.76], [1.9, 1.34, 16.76], [5.69, 1.34, 16.76], [3.8, 8.05, 16.76], [0.0, 5.37, 16.76], [0.0, 2.2, 16.76], [3.8, 0.48, 16.76], [0.0, 8.53, 16.76], [3.8, 4.89, 16.76], [1.56, 0.0, 18.32], [2.24, 2.68, 18.32], [5.35, 2.68, 18.32], [6.03, 0.0, 18.32], [0.0, 4.03, 18.66], [3.8, 9.39, 18.66], [0.0, 9.39, 18.66], [3.8, 4.03, 18.66], [6.03, 8.05, 19.0], [5.35, 5.37, 19.0], [2.24, 5.37, 19.0], [1.56, 8.05, 19.0], [5.68, 1.4, 20.47], [1.9, 1.39, 20.46], [5.71, 6.67, 20.53], [1.88, 6.67, 20.53], [7.59, 2.71, 20.62], [3.79, 0.04, 20.53], [3.8, 7.56, 20.57], [7.59, 5.87, 20.52], [3.8, 3.17, 20.61], [0.0, 10.3, 20.56], [5.38, 5.33, 22.07], [6.05, 8.04, 22.11], [1.54, 8.05, 22.11], [2.21, 5.33, 22.07], [3.79, 9.28, 22.29], [0.0, 4.01, 22.63], [3.8, 4.11, 22.58], [7.59, 9.36, 22.4], [2.27, 2.75, 23.04], [1.62, 10.72, 22.77], [5.98, 10.73, 22.77], [5.33, 2.74, 23.03], [1.93, 6.7, 24.32], [5.67, 6.71, 24.32], [1.82, 1.23, 24.27], [5.77, 1.22, 24.27], [3.8, 8.2, 24.27], [0.0, 5.51, 24.29], [0.0, 2.07, 24.39], [3.8, 0.71, 24.54], [7.59, 8.84, 24.37], [3.8, 5.24, 24.3], [1.56, 0.17, 26.12], [6.04, 0.17, 26.13], [3.8, 9.59, 26.08], [7.59, 9.37, 26.3], [5.88, 8.07, 26.37], [1.71, 8.07, 26.37], [3.8, 0.58, 40.91], [1.9, 2.37, 40.88], [3.8, 2.37, 38.72], [1.9, 0.58, 38.02], [5.7, 2.37, 36.43], [3.8, 0.58, 35.66], [5.69, 0.58, 33.54], [3.8, 2.37, 33.51], [1.9, 2.36, 31.41], [3.8, 0.65, 30.48], [3.8, 2.34, 28.7], [5.76, 0.58, 28.33], [0.01, 0.58, 40.91], [5.69, 2.37, 40.88], [0.0, 2.37, 38.72], [5.69, 0.58, 38.02], [1.9, 2.37, 36.43], [0.0, 0.58, 35.66], [1.9, 0.58, 33.54], [0.0, 2.37, 33.51], [5.69, 2.36, 31.41], [0.0, 0.61, 30.56], [7.59, 2.39, 28.9], [1.83, 0.59, 28.33], [3.8, 4.16, 40.91], [1.9, 5.94, 40.88], [3.8, 5.95, 38.72], [1.9, 4.16, 38.02], [5.7, 5.95, 36.43], [3.8, 4.16, 35.66], [5.69, 4.16, 33.54], [3.8, 5.95, 33.51], [1.91, 5.94, 31.42], [3.8, 4.12, 30.53], [3.8, 5.96, 28.92], [5.69, 4.16, 28.55], [0.01, 4.16, 40.91], [5.69, 5.94, 40.88], [0.0, 5.95, 38.72], [5.69, 4.16, 38.02], [1.9, 5.95, 36.43], [0.0, 4.16, 35.66], [1.9, 4.16, 33.54], [0.0, 5.95, 33.51], [5.69, 5.94, 31.42], [0.0, 4.14, 30.6], [0.0, 5.94, 29.0], [1.9, 4.16, 28.55], [3.8, 7.74, 40.91], [1.9, 9.52, 40.88], [3.8, 9.53, 38.72], [1.9, 7.74, 38.02], [5.7, 9.53, 36.43], [3.8, 7.74, 35.66], [5.69, 7.74, 33.54], [3.8, 9.53, 33.51], [1.91, 9.54, 31.38], [3.8, 7.72, 30.59], [3.8, 9.52, 29.03], [5.73, 7.72, 28.41], [0.01, 7.74, 40.91], [5.69, 9.52, 40.88], [0.0, 9.53, 38.72], [5.69, 7.74, 38.02], [1.9, 9.53, 36.43], [0.0, 7.74, 35.66], [1.9, 7.74, 33.54], [0.0, 9.53, 33.51], [5.68, 9.54, 31.38], [0.0, 7.72, 30.64], [0.0, 9.51, 29.03], [1.87, 7.72, 28.41]], "relaxed_positions_A": [[5.9, 8.11, 7.09], [1.69, 8.11, 7.09], [3.79, 9.57, 7.3], [7.59, 9.23, 7.43], [1.48, 0.01, 7.65], [6.12, 0.01, 7.65], [1.92, 6.7, 9.06], [5.67, 6.7, 9.06], [1.8, 1.2, 9.25], [5.79, 1.2, 9.25], [3.79, 8.3, 9.12], [0.0, 5.51, 9.2], [0.0, 2.12, 9.18], [3.8, 0.72, 8.93], [0.0, 8.55, 9.25], [3.8, 5.18, 9.17], [1.58, 10.7, 10.75], [2.26, 2.7, 10.62], [5.34, 2.7, 10.61], [6.01, 10.7, 10.76], [7.59, 4.04, 10.92], [3.8, 9.26, 11.16], [7.59, 9.32, 11.14], [3.79, 4.1, 10.94], [6.01, 8.07, 11.43], [5.35, 5.36, 11.44], [2.24, 5.36, 11.44], [1.58, 8.07, 11.43], [5.69, 1.34, 12.96], [1.9, 1.34, 12.96], [5.69, 6.71, 12.96], [1.9, 6.71, 12.96], [7.59, 2.68, 12.96], [3.8, 10.74, 12.96], [3.8, 7.57, 12.96], [0.0, 5.85, 12.96], [3.8, 3.16, 12.96], [0.0, 10.26, 12.96], [5.35, 5.37, 14.52], [6.03, 8.05, 14.52], [1.56, 8.05, 14.52], [2.24, 5.37, 14.52], [3.8, 9.39, 14.86], [0.0, 4.03, 14.86], [3.8, 4.03, 14.86], [0.0, 9.39, 14.86], [2.24, 2.68, 15.2], [1.56, 10.74, 15.2], [6.03, 10.74, 15.2], [5.35, 2.68, 15.2], [1.9, 6.71, 16.76], [5.69, 6.71, 16.76], [1.9, 1.34, 16.76], [5.69, 1.34, 16.76], [3.8, 8.05, 16.76], [0.0, 5.37, 16.76], [0.0, 2.2, 16.76], [3.8, 0.48, 16.76], [0.0, 8.53, 16.76], [3.8, 4.89, 16.76], [1.56, 0.0, 18.32], [2.24, 2.68, 18.32], [5.35, 2.68, 18.32], [6.03, 0.0, 18.32], [0.0, 4.03, 18.66], [3.8, 9.39, 18.66], [0.0, 9.39, 18.66], [3.8, 4.03, 18.66], [6.03, 8.05, 19.0], [5.35, 5.37, 19.0], [2.24, 5.37, 19.0], [1.56, 8.05, 19.0], [5.68, 1.4, 20.54], [1.91, 1.4, 20.54], [5.71, 6.68, 20.54], [1.88, 6.68, 20.54], [7.59, 2.71, 20.59], [3.8, 0.04, 20.52], [3.8, 7.56, 20.54], [7.59, 5.88, 20.5], [3.8, 3.17, 20.59], [0.0, 10.28, 20.56], [5.39, 5.32, 22.07], [6.04, 8.06, 22.09], [1.55, 8.06, 22.09], [2.2, 5.32, 22.07], [3.8, 9.33, 22.36], [-0.0, 3.96, 22.64], [3.8, 4.1, 22.58], [7.59, 9.37, 22.42], [2.26, 2.71, 22.94], [1.54, 10.76, 22.82], [6.05, 10.76, 22.82], [5.33, 2.71, 22.94], [1.92, 6.64, 24.28], [5.67, 6.64, 24.28], [1.89, 1.28, 24.33], [5.71, 1.28, 24.33], [3.8, 8.09, 24.24], [-0.0, 5.42, 24.33], [-0.0, 2.02, 24.38], [3.8, 0.38, 24.23], [7.59, 8.6, 24.34], [3.8, 5.18, 24.29], [1.53, 0.01, 26.02], [6.06, 0.01, 26.02], [3.8, 9.53, 26.0], [7.59, 9.3, 26.21], [5.85, 8.0, 26.38], [1.74, 8.0, 26.38], [3.8, 0.54, 40.86], [1.89, 2.33, 40.83], [3.79, 2.33, 38.68], [1.9, 0.54, 37.98], [5.69, 2.33, 36.39], [3.79, 0.54, 35.62], [5.69, 0.54, 33.49], [3.8, 2.33, 33.46], [1.85, 2.33, 31.37], [3.8, 0.79, 30.27], [3.8, 2.39, 26.97], [5.69, 0.62, 28.2], [0.0, 0.54, 40.86], [5.69, 2.33, 40.83], [-0.0, 2.33, 38.68], [5.69, 0.54, 37.98], [1.9, 2.33, 36.39], [-0.0, 0.54, 35.62], [1.9, 0.54, 33.49], [0.0, 2.33, 33.46], [5.74, 2.33, 31.37], [-0.0, 0.55, 30.52], [7.59, 2.33, 28.97], [1.9, 0.62, 28.2], [3.8, 4.12, 40.86], [1.89, 5.9, 40.83], [3.79, 5.91, 38.68], [1.9, 4.12, 37.98], [5.69, 5.91, 36.39], [3.79, 4.12, 35.62], [5.69, 4.12, 33.49], [3.8, 5.91, 33.46], [1.93, 5.88, 31.36], [3.8, 3.9, 30.4], [3.8, 5.87, 29.07], [5.55, 3.99, 28.37], [0.0, 4.12, 40.86], [5.69, 5.9, 40.83], [-0.0, 5.91, 38.68], [5.69, 4.12, 37.98], [1.9, 5.91, 36.39], [-0.0, 4.12, 35.62], [1.9, 4.12, 33.49], [0.0, 5.91, 33.46], [5.66, 5.88, 31.36], [-0.0, 4.13, 30.5], [-0.0, 5.8, 28.79], [2.04, 3.99, 28.37], [3.8, 7.7, 40.86], [1.89, 9.48, 40.83], [3.79, 9.49, 38.68], [1.9, 7.7, 37.98], [5.69, 9.49, 36.39], [3.79, 7.7, 35.62], [5.69, 7.7, 33.49], [3.8, 9.49, 33.46], [1.92, 9.51, 31.32], [3.8, 7.7, 30.58], [3.8, 9.54, 29.02], [5.71, 7.66, 28.37], [0.0, 7.7, 40.86], [5.69, 9.48, 40.83], [-0.0, 9.49, 38.68], [5.69, 7.7, 37.98], [1.9, 9.49, 36.39], [-0.0, 7.7, 35.62], [1.9, 7.7, 33.49], [0.0, 9.49, 33.46], [5.68, 9.51, 31.32], [0.0, 7.65, 30.55], [-0.0, 9.5, 28.96], [1.88, 7.66, 28.37]], "largest_force_eV_per_A": 0.058}, "notes_on_the_results": {"warnings": ["La₂Hf₂O₇'s bare levels, and so the dipole, are those of its partly filled plane, and may be far from a real surface's. So may the line-up, where the crystals hardly bond.", "The joined cell has rearranged, moving an atom of Si in ZrSi₂ by 2.0 Å, and another search could end elsewhere."]}, "run_times": ["structure search with the learned potential PET-MAD and D3 (182 atoms): 579 s on 16 vCPUs (AMD EPYC).", "r²SCAN+rVV10 potentials and edges of a bulk crystal in our DFT code (22 atoms): 9 s on 16 vCPUs (AMD EPYC).", "HSE06 band edges of a bulk crystal in our DFT code (22 atoms): 20 s on 60 vCPUs (AMD EPYC).", "r²SCAN+rVV10 relaxation of a slab in our DFT code, 7 runs (72 to 182 atoms): 55 to 1,305 s each on 16 vCPUs (AMD EPYC, Intel Xeon).", "r²SCAN+rVV10 single point of a slab in our DFT code, 7 runs (72 to 182 atoms): 44 to 1,376 s each on 16 vCPUs (AMD EPYC, Intel Xeon)."]}